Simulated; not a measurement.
{"material": "P-6m2 TaN(10-10) on Fd-3m ZnRh₂O₄(100)", "family": "metals on semiconductors and insulators", "design": {"substrate": "ZnRh2O4", "film": "TaN P-6m2", "fit": 1}, "method": "One abrupt interface between two stoichiometric slabs in vacuum, at 0 K, with the film strained to the substrate. Each crystal was relaxed beforehand in r²SCAN+rVV10 in VASP. The learned potential PET-MAD ranked its faces and endings, and with D3 chose the arrangement, and but for a ferromagnet set the film's thinning and inner displacements and each slab's far face, which DFT holds as they are. r²SCAN+rVV10 in our DFT code (PAW, 480 eV, dipole correction) relaxed up to 6 Å on each side of the interface, and the same atoms of each slab alone, for up to three pairs of endings. The values are those of the pair with the highest work of separation less what its two cuts cost in the potential. Band edges are those of the unstrained bulk crystals in HSE06, plus any spin–orbit shift from r²SCAN in VASP, lined up by the atoms' potentials in each slab's middle, and followed to the interface along any field there.", "check_against_measurements": {"summary": "The barriers were compared with published measurements on 249 pairs, whatever face was measured and with a pair's two barriers related by its measured gap, and were 0.45 eV off for electrons and 0.53 for holes (root mean square), with the largest misses on wide gaps. Their differences between two substrates under one metal beat predicting none, though for electrons only narrowly without the gaps of over 5 eV, but those between two metals on one substrate didn't: they were 0.44 eV off against 0.38, though 70% of those measured at 0.2 eV or more had the right sign. The works were compared with those of 62 pairs, mostly from liquid drops on ceramics or glass and then raised by 28% (the median by which the solid metals' calculated surface energies exceed their liquids' measured surface tensions), and were 0.76 J/m² too high on average, most of all on nitrides, SiC and diamond, and their differences were worse than predicting none (1.04 against 0.54 J/m²). The dipole is unchecked. Where two metals' barriers were calculated to differ by 0.65 eV or more, the measured difference was typically a third of that, so a ranking of metals is the calculation's, and may not hold in real contacts. The 25 electron barriers that were calculated at 0.6 eV or less, with 1.5 eV or more for holes, were 0.5 eV too low on average. About a fifth of the library was added after this comparison: most of its magnets, ordered alloys and semimetals, every crystal of over 24 atoms, and those with Pr, Nd or a noble gas. Eleven electron barriers with those metals, seven of them Cr's, were then 0.77 eV off, or 0.43 without Cr on BN, which was 2.2 eV too low. Three more were stopped unfinished.", "properties": {"electron barrier": {"bar": "missed, with an error in a change of substrate of 0.63 eV, against a bar of 0.40 and 1.31 for predicting no change", "least_change_taken_as_resolved": "0.65 eV"}, "hole barrier": {"bar": "missed, with an error in a change of substrate of 0.80 eV, against a bar of 0.40 and 1.71 for predicting no change", "least_change_taken_as_resolved": "0.8 eV"}}, "failed": {"a barrier's change between two metals on one substrate": "an error of 0.44 eV, against a bar of 0.40 and 0.38 for predicting no change", "work of separation": "an error in a change of 1.04 J/m², against a bar of 0.45 and 0.54 for predicting no change"}}, "known_limit": "An outer plane is only partly filled on ZnRh₂O₄(100) (which keeps RhO₂ of a plane of Rh₂O₄). Such a face's bare levels may be far from a real surface's, and so may the line-up where the crystals hardly bond. Against measurements of liquid metals on crystals with a gap, this method's works of separation did worse than predicting no change. They are those of ideal, clean faces, and can be many times the measured ones, above all on diamond, SiC and nitrides. Our DFT code often warns that a k-mesh, which is shifted off Γ, lacks the crystal's symmetry. For 107 bulk crystals with that warning, the HSE06 gaps were within 0.1 eV of VASP's. Its effect on the slabs is untested.", "warnings": ["Nothing tests whether the two crystals would react, or whether this interface could be grown. Other faces, endings or oxygen contents can give very different values."], "caution": "Some of these results are doubtful; see the notes after them.", "substrate": {"formula": "ZnRh2O4", "space_group": "Fd-3m", "lattice_lengths_A": [8.506, 8.506, 8.506], "face": "(100)", "cells_in_the_ending": 1, "outer_planes_before_relaxing": "RhO₂, Zn at 1.1 Å, Rh₂O₄ at 2.2 Å", "hse06_gap_eV": 2.93, "spin_orbit_coupling_included": true, "bare_ionisation_energy_eV": 6.65, "bare_electron_affinity_eV": 3.72}, "film": {"formula": "TaN", "space_group": "P-6m2", "lattice_lengths_A": [2.931, 2.931, 2.881], "face": "(10-10)", "cells_in_the_ending": 1, "outer_planes_before_relaxing": "N, Ta at 0.8 Å, N at 2.5 Å", "bare_work_function_eV": 5.42}, "fit": "4 cells of TaN(10-10) on 1 of ZnRh₂O₄(100), with [1-210] along [011], in 36.2 Å² and 117 atoms; the film is strained by +4.4% and +2.6% in the plane and −1.1% along its normal", "values": {"electron_barrier_eV": 1.63, "hole_barrier_eV": 1.3, "work_of_separation_J_per_m2": 2.36, "shortest_distance_across_A": 1.84, "interface_dipole_eV": 0.07}, "standard_errors": {}, "definitions": {"electron_barrier_eV": "The substrate's conduction edge less the Fermi level.", "hole_barrier_eV": "The Fermi level less the substrate's valence edge.", "work_of_separation_J_per_m2": "The energy to part the interface into two relaxed slabs, with the film still strained.", "shortest_distance_across_A": "The shortest distance between an atom of the substrate and one of the film.", "interface_dipole_eV": "How far joining raises the film's levels against the substrate's, from where a common vacuum level puts them."}, "search": ["the learned potential PET-MAD, with D3's dispersion, relaxed 32 placings, and has a work of separation of 2.72 J/m² for this one", "ZnRh₂O₄ ends, before relaxing and in one cell of its face, in RhO₂, Zn at 1.1 Å, Rh₂O₄ at 2.2 Å", "TaN ends, before relaxing and in one cell of its face, in N, Ta at 0.8 Å, N at 2.5 Å"], "other_endings": [], "bonding": "shortest distance across 1.84 Å (Ta–O, the film's atom first); contacts within 1.17 times their covalent radii and 0.7 Å of both atoms' shortest: Ta–O 5.5 per nm² at 1.84–2.04 Å, N–Rh 2.8 per nm² at 1.99 Å", "structure": {"cell_A": [[6.014, 0.0, 0.0], [0.0, 6.014, 0.0], [0.0, 0.0, 50.4]], "symbols": "O Rh O Zn O O Rh Rh O O Zn O O Rh Rh O O Zn O O Rh Rh O O Zn O O Rh Rh O O Zn O O Rh Rh O O Zn O O Rh Rh O O Zn O O Rh Rh O O Zn O O Rh Rh O O Zn O O Rh Rh O O Zn O O Rh Rh O O Zn O Rh O Ta N Ta N Ta N Ta N Ta N Ta N Ta N Ta N Ta N Ta N Ta N Ta N Ta N Ta N Ta N Ta N Ta N Ta N Ta N Ta N", "substrate_atoms": 77, "positions_from_the_learned_potential_A": [[1.67, 3.44, 7.04], [0.31, 4.63, 7.38], [4.83, 5.68, 7.49], [2.68, 2.93, 8.49], [6.01, 1.28, 9.41], [0.01, 4.56, 9.38], [4.53, 5.96, 9.36], [1.45, 5.94, 9.41], [2.99, 4.58, 9.51], [2.98, 1.32, 9.45], [5.99, 2.85, 10.5], [1.64, 0.0, 11.47], [4.38, 0.01, 11.46], [3.0, 1.5, 11.52], [3.01, 4.51, 11.53], [4.38, 3.0, 11.62], [1.62, 3.0, 11.61], [6.0, 6.01, 12.58], [3.01, 4.39, 13.57], [3.01, 1.62, 13.57], [1.5, 3.01, 13.65], [4.51, 3.01, 13.65], [0.0, 1.62, 13.73], [0.0, 4.39, 13.73], [3.01, 0.0, 14.71], [4.63, 3.01, 15.7], [1.39, 3.01, 15.7], [0.0, 4.51, 15.78], [0.0, 1.5, 15.78], [1.39, 0.0, 15.86], [4.63, 0.0, 15.86], [3.01, 3.01, 16.84], [6.01, 1.39, 17.82], [6.01, 4.63, 17.82], [4.51, 0.0, 17.9], [1.5, 0.0, 17.9], [3.01, 4.63, 17.99], [3.01, 1.39, 17.99], [0.0, 3.01, 18.97], [1.62, 0.0, 19.95], [4.39, 0.0, 19.95], [3.01, 1.5, 20.03], [3.01, 4.51, 20.03], [4.39, 3.01, 20.11], [1.62, 3.01, 20.11], [0.0, 0.0, 21.09], [3.01, 4.39, 22.08], [3.01, 1.62, 22.08], [1.5, 3.01, 22.16], [4.51, 3.01, 22.16], [0.0, 1.62, 22.24], [0.0, 4.39, 22.24], [3.01, 0.0, 23.22], [4.63, 3.01, 24.2], [1.39, 3.01, 24.2], [6.01, 4.51, 24.28], [0.0, 1.5, 24.28], [1.39, 0.0, 24.37], [4.63, 0.0, 24.37], [3.01, 3.0, 25.35], [0.0, 1.37, 26.32], [0.01, 4.63, 26.33], [4.51, 6.01, 26.4], [1.52, 6.01, 26.4], [3.01, 4.64, 26.5], [3.02, 1.39, 26.53], [0.1, 2.98, 27.47], [1.7, 5.99, 28.44], [4.41, 6.0, 28.43], [3.02, 1.52, 28.54], [3.07, 4.43, 28.54], [4.44, 3.0, 28.62], [1.68, 3.0, 28.55], [0.05, 5.76, 29.26], [3.06, 1.64, 30.57], [4.46, 3.15, 30.67], [5.94, 4.57, 30.7], [2.98, 1.58, 43.36], [1.47, 0.08, 42.62], [1.47, 1.58, 40.93], [5.98, 0.08, 40.09], [2.98, 1.58, 38.42], [1.48, 0.08, 37.59], [1.47, 1.58, 35.9], [5.99, 0.18, 35.12], [5.97, 1.59, 33.41], [1.48, 0.09, 32.63], [5.99, 1.58, 43.36], [4.48, 0.08, 42.62], [4.48, 1.58, 40.93], [2.98, 0.08, 40.09], [5.98, 1.58, 38.42], [4.48, 0.08, 37.59], [4.49, 1.58, 35.9], [2.97, 5.98, 35.14], [2.93, 1.54, 32.41], [4.47, 0.1, 32.71], [2.98, 4.59, 43.36], [1.47, 3.09, 42.62], [1.47, 4.59, 40.93], [5.98, 3.09, 40.09], [2.98, 4.59, 38.42], [1.48, 3.09, 37.59], [1.48, 4.59, 35.9], [5.98, 2.97, 35.14], [0.02, 4.63, 32.58], [1.47, 3.07, 32.7], [5.99, 4.59, 43.36], [4.48, 3.09, 42.62], [4.48, 4.59, 40.93], [2.98, 3.09, 40.09], [5.98, 4.59, 38.42], [4.48, 3.09, 37.59], [4.48, 4.59, 35.9], [2.98, 3.2, 35.15], [3.0, 4.58, 33.41], [4.47, 3.08, 32.75]], "relaxed_positions_A": [[1.67, 3.44, 7.04], [0.31, 4.63, 7.38], [4.83, 5.68, 7.49], [2.68, 2.93, 8.49], [6.01, 1.28, 9.41], [0.01, 4.56, 9.38], [4.53, 5.96, 9.36], [1.45, 5.94, 9.41], [2.99, 4.58, 9.51], [2.98, 1.32, 9.45], [5.99, 2.85, 10.5], [1.64, 0.0, 11.47], [4.38, 0.01, 11.46], [3.0, 1.5, 11.52], [3.01, 4.51, 11.53], [4.38, 3.0, 11.62], [1.62, 3.0, 11.61], [6.0, 6.01, 12.58], [3.01, 4.39, 13.57], [3.01, 1.62, 13.57], [1.5, 3.01, 13.65], [4.51, 3.01, 13.65], [0.0, 1.62, 13.73], [0.0, 4.39, 13.73], [3.01, 0.0, 14.71], [4.63, 3.01, 15.7], [1.39, 3.01, 15.7], [0.0, 4.51, 15.78], [0.0, 1.5, 15.78], [1.39, 0.0, 15.86], [4.63, 0.0, 15.86], [3.01, 3.01, 16.84], [6.01, 1.39, 17.82], [6.01, 4.63, 17.82], [4.51, 0.0, 17.9], [1.5, 0.0, 17.9], [3.01, 4.63, 17.99], [3.01, 1.39, 17.99], [0.0, 3.01, 18.97], [1.62, 0.0, 19.95], [4.39, 0.0, 19.95], [3.01, 1.5, 20.03], [3.01, 4.51, 20.03], [4.39, 3.01, 20.11], [1.62, 3.01, 20.11], [0.0, 0.0, 21.09], [3.01, 4.39, 22.08], [3.01, 1.62, 22.08], [1.5, 3.01, 22.16], [4.51, 3.01, 22.16], [0.0, 1.62, 22.24], [0.0, 4.39, 22.24], [3.01, 0.0, 23.22], [4.63, 3.01, 24.2], [1.39, 3.01, 24.2], [6.01, 4.51, 24.28], [0.0, 1.5, 24.28], [1.39, 0.0, 24.37], [4.63, 0.0, 24.37], [3.01, 2.99, 25.36], [0.01, 1.35, 26.31], [0.01, 4.62, 26.32], [4.53, 5.99, 26.41], [1.52, 6.0, 26.41], [3.02, 4.63, 26.51], [3.02, 1.36, 26.48], [0.09, 2.97, 27.46], [1.67, 5.98, 28.46], [4.45, 5.97, 28.45], [3.04, 1.5, 28.5], [3.07, 4.42, 28.54], [4.46, 2.99, 28.58], [1.71, 2.97, 28.48], [0.07, 5.68, 29.46], [3.1, 1.64, 30.46], [4.45, 3.2, 30.66], [5.83, 4.63, 30.98], [2.95, 1.68, 43.18], [1.45, 0.18, 42.44], [1.45, 1.68, 40.75], [5.96, 0.18, 39.91], [2.95, 1.68, 38.25], [1.45, 0.18, 37.41], [1.47, 1.68, 35.73], [5.98, 0.25, 34.89], [5.99, 1.71, 33.15], [1.46, 0.22, 32.54], [5.96, 1.68, 43.18], [4.46, 0.18, 42.44], [4.46, 1.68, 40.75], [2.95, 0.18, 39.91], [5.96, 1.68, 38.25], [4.46, 0.18, 37.41], [4.44, 1.69, 35.74], [2.94, 6.08, 35.03], [2.92, 1.63, 32.29], [4.44, 0.26, 32.68], [2.95, 4.69, 43.18], [1.45, 3.19, 42.44], [1.45, 4.69, 40.75], [5.96, 3.18, 39.91], [2.95, 4.69, 38.25], [1.45, 3.19, 37.41], [1.47, 4.69, 35.75], [5.95, 3.1, 34.91], [-0.03, 4.74, 33.0], [1.47, 3.1, 32.64], [5.96, 4.69, 43.18], [4.46, 3.19, 42.44], [4.46, 4.69, 40.75], [2.95, 3.18, 39.91], [5.96, 4.69, 38.25], [4.46, 3.19, 37.41], [4.44, 4.69, 35.76], [2.96, 3.31, 35.02], [2.97, 4.7, 33.27], [4.44, 3.2, 32.65]], "largest_force_eV_per_A": 0.053}, "notes_on_the_results": {"warnings": ["Alone, the slab of ZnRh₂O₄ has states deep in its gap, as a face that isn't fully reconstructed does. Its bare levels, the dipole and the work may therefore be far from a real surface's."]}, "run_times": ["structure search with the learned potential PET-MAD and D3 (117 atoms): 276 s on 16 vCPUs (AMD EPYC).", "r²SCAN+rVV10 potentials and edges of a bulk crystal in our DFT code (14 atoms): 10 s on 16 vCPUs (AMD EPYC).", "HSE06 band edges of a bulk crystal in our DFT code (14 atoms): 31 s on 16 vCPUs (Intel Xeon).", "r²SCAN+rVV10 relaxation of a slab in our DFT code, 3 runs (40 to 117 atoms): 21 to 610 s each on 16 vCPUs (AMD EPYC).", "r²SCAN+rVV10 single point of a slab in our DFT code, 3 runs (40 to 117 atoms): 40 to 317 s each on 16 vCPUs (AMD EPYC, Intel Xeon)."]}